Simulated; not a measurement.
{"material": "Cc Cu₂SiSe₃(010) on F-43m InSb(110)", "family": "junctions of semiconductors and insulators", "design": {"substrate": "InSb", "film": "Cu2SiSe3", "fit": 1}, "method": "One abrupt interface between two stoichiometric slabs in vacuum, at 0 K, with the film strained to the substrate. Indices are on the axes of each space group's standard setting. Each crystal was relaxed beforehand in r²SCAN+rVV10 in VASP. The learned potential PET-MAD ranked its faces and endings, and with D3 chose the arrangement, and but for magnetic metals and some other magnets set the film's thinning and inner displacements and each slab's far face, which DFT holds as they are. r²SCAN+rVV10 in our DFT code (PAW, 480 eV, dipole correction) relaxed up to 6 Å on each side of the interface, and the same atoms of each slab alone, for up to three pairs of endings. The values are those of the pair with the highest work of separation less the cost of its two cuts, which is the potential's less what the bare slabs gain in DFT. Band edges are those of the unstrained bulk crystals in HSE06, plus any spin–orbit shift from r²SCAN in VASP, lined up by the atoms' potentials in each slab's middle, and followed to the interface along any field there.", "check_against_measurements": {"summary": "The valence offsets were compared with published measurements on 103 pairs, whatever face was measured, and the conduction offsets on 40, many of them derived from measured gaps. They were 0.91 and 0.93 eV off (root mean square). Half of the valence offsets were within 0.38 eV, but 19 missed by over 1 eV, and the worst by 3.9 eV. Sorted afterwards, those with a face that is said to be made neutral by a partly filled plane, or with a warning of a field, did no better than predicting no change, and those with a gap of over 6 eV were about 1.2 eV off. The work and the dipole are unchecked. About a fifth of the library was added after this comparison: most of its magnets, ordered alloys and semimetals, every crystal of over 24 atoms, and those with Pr, Nd or a noble gas.", "properties": {"valence offset": {"bar": "missed, with a mean error in a change of 0.92 eV, against a bar of 0.35 and 1.76 for predicting no change", "least_change_taken_as_resolved": "0.95 eV"}, "conduction offset": {"bar": "missed, with a mean error in a change of 0.70 eV, against a bar of 0.35 and 1.42 for predicting no change", "least_change_taken_as_resolved": "0.95 eV"}}}, "known_limit": "Our DFT code often warns that a k-mesh, which is shifted off Γ, lacks the crystal's symmetry. For 107 bulk crystals with that warning, the HSE06 gaps were within 0.1 eV of VASP's. Its effect on the slabs is untested.", "warnings": ["Nothing tests how far the two crystals would react in time, or whether this interface could be grown. Other faces, endings or oxygen contents can give very different values."], "caution": "Some of these results are doubtful; see the notes after them.", "substrate": {"formula": "InSb", "space_group": "F-43m", "lattice_lengths_A": [6.528, 6.528, 6.528], "face": "(110)", "cells_in_the_ending": 1, "outer_planes_before_relaxing": "InSb, InSb at 2.3 Å", "on_the_relaxed_bare_face": "each element's outermost atom lies at a depth of 0.0 Å for Sb and 0.8 Å for In", "hse06_gap_eV": 0.09, "r2scan_rvv10_gap_without_spin_orbit_coupling_eV": 0.09, "spin_orbit_coupling_included": true, "bare_ionisation_energy_eV": 4.59, "bare_electron_affinity_eV": 4.5}, "film": {"formula": "Cu2SiSe3", "space_group": "Cc", "lattice_lengths_A": [6.653, 11.686, 6.659], "face": "(010)", "cells_in_the_ending": 1, "outer_planes_before_relaxing": "CuSiSe₂, Cu₂Se₂ at 2.0 Å", "on_the_relaxed_bare_face": "each element's outermost atom lies at a depth of 0.0 Å for Se, 0.8 Å for Cu and 0.8 Å for Si", "note": "The lattice lengths are the unstrained crystal's, and the bare levels the strained film's.", "hse06_gap_eV": 1.41, "r2scan_rvv10_gap_without_spin_orbit_coupling_eV": 0.71, "spin_orbit_coupling_included": true, "bare_ionisation_energy_eV": 5.55, "bare_electron_affinity_eV": 4.14}, "fit": "2 cells of Cu₂SiSe₃(010) on 3 of InSb(110), with [101] along [1-1-2], in 90.4 Å² and 156 atoms; the film is strained by +4.7% and +2.7% in the plane and −2.7% along its normal", "values": {"valence_offset_eV": -0.46, "conduction_offset_eV": 0.87, "work_of_separation_J_per_m2": 0.55, "shortest_distance_across_A": 2.57, "interface_dipole_eV": 0.5, "alignment": "straddling (type I), with the lower conduction edge in InSb and the higher valence edge in InSb"}, "standard_errors": {"valence_offset_eV": 0.2, "conduction_offset_eV": 0.2, "interface_dipole_eV": 0.2}, "definitions": {"valence_offset_eV": "The film's valence edge less the substrate's.", "conduction_offset_eV": "The film's conduction edge less the substrate's.", "work_of_separation_J_per_m2": "The energy to part the interface into two relaxed slabs, with the film still strained.", "shortest_distance_across_A": "The shortest distance between an atom of the substrate and one of the film.", "interface_dipole_eV": "How far joining raises the film's levels against the substrate's, from where a common vacuum level puts them.", "standard_errors": "Rough allowances for tied endings, a field in a slab, charge in r²SCAN's bands or a semimetal's gap on the k-mesh. They aren't statistical, and leave out the method's own error."}, "search": ["the learned potential PET-MAD, with D3's dispersion, relaxed 32 placings, and has a work of separation of 0.56 J/m² for this one", "InSb ends, before relaxing and in one cell of its face, in InSb, InSb at 2.3 Å", "Cu₂SiSe₃ ends, before relaxing and in one cell of its face, in CuSiSe₂, Cu₂Se₂ at 2.0 Å"], "other_endings": [], "bonding": "shortest distance across 2.57 Å (Cu–In, the film's atom first); contacts within 1.17 times their covalent radii and 0.7 Å of both atoms' shortest: Cu–In 2.2 per nm² at 2.57–2.74 Å, Si–Sb 2.2 per nm² at 2.59–2.65 Å, Se–Sb 1.1 per nm² at 2.70 Å, Se–In 2.2 per nm² at 2.71–2.96 Å", "structure": {"cell_A": [[4.616, 6.528, 0.0], [-9.231, 6.528, 0.0], [0.0, 0.0, 57.6]], "symbols": "In Sb In Sb In Sb In Sb In Sb In Sb In Sb In Sb In Sb In Sb In Sb In Sb In Sb In Sb In Sb In Sb In Sb In Sb In Sb In Sb In Sb In Sb In Sb In Sb In Sb In Sb In Sb In Sb In Sb In Sb Se Se Si Cu Se Cu Cu Se Cu Si Se Se Se Se Si Cu Se Cu Cu Se Cu Si Se Se Se Se Si Cu Se Cu Cu Se Cu Si Se Se Se Se Si Cu Se Cu Cu Se Cu Si Se Se Se Se Si Cu Se Cu Cu Se Cu Si Se Se Se Se Si Cu Se Cu Cu Se Cu Si Se Se Se Se Si Cu Se Cu Cu Se Cu Si Se Se Se Se Si Cu Se Cu Cu Se Cu Si Se Se", "substrate_atoms": 60, "positions_from_the_learned_potential_A": [[-2.31, 10.26, 7.55], [-4.62, 11.63, 6.73], [-4.61, 6.47, 9.23], [-2.3, 8.11, 9.33], [-2.31, 9.79, 11.6], [-4.62, 11.42, 11.6], [-4.62, 6.53, 13.91], [-2.31, 8.16, 13.91], [-2.31, 9.79, 16.22], [-4.62, 11.42, 16.22], [-4.62, 6.53, 18.52], [-2.31, 8.16, 18.52], [-2.31, 9.79, 20.83], [-4.62, 11.42, 20.83], [-4.62, 6.53, 23.14], [-2.31, 8.16, 23.14], [-2.45, 9.95, 25.38], [-4.69, 11.63, 25.58], [-4.26, 6.5, 27.51], [-1.88, 7.97, 27.31], [2.3, 3.73, 7.55], [0.0, 5.1, 6.73], [-4.61, 13.0, 9.23], [-6.92, 8.11, 9.33], [2.31, 3.26, 11.6], [-0.0, 4.9, 11.6], [0.0, 0.0, 13.91], [-6.92, 8.16, 13.91], [-6.92, 9.79, 16.22], [-0.0, 4.9, 16.22], [0.0, 0.0, 18.52], [-6.92, 8.16, 18.52], [2.31, 3.26, 20.83], [-0.0, 4.9, 20.83], [0.0, 0.0, 23.14], [-6.92, 8.16, 23.14], [-6.84, 9.82, 25.4], [0.04, 4.81, 25.46], [-0.14, 0.54, 27.79], [-6.62, 8.02, 27.61], [-2.31, 3.73, 7.55], [-4.62, 5.1, 6.73], [0.01, 6.47, 9.23], [2.31, 8.11, 9.33], [-2.31, 3.26, 11.6], [-4.62, 4.9, 11.6], [0.0, 6.53, 13.91], [-2.31, 1.63, 13.91], [-2.31, 3.26, 16.22], [-4.62, 4.9, 16.22], [0.0, 6.53, 18.52], [2.31, 8.16, 18.52], [-2.31, 3.26, 20.83], [-4.62, 4.9, 20.83], [0.0, 6.53, 23.14], [-2.31, 1.63, 23.14], [-2.31, 3.27, 25.4], [-4.63, 4.83, 25.33], [0.0, 5.7, 28.2], [1.78, 8.1, 27.64], [-5.21, 8.45, 50.87], [-7.41, 5.41, 50.74], [-5.52, 6.39, 50.07], [-3.33, 9.68, 50.03], [-3.96, 5.25, 48.93], [-6.25, 9.34, 48.87], [-1.7, 6.16, 48.78], [0.63, 2.07, 48.7], [-5.04, 6.2, 47.01], [-2.88, 9.29, 46.92], [-5.06, 8.62, 46.88], [-2.81, 11.75, 46.85], [0.65, 1.98, 45.03], [-3.93, 5.37, 44.98], [-1.75, 6.04, 44.99], [-6.24, 9.47, 44.98], [-7.47, 5.35, 43.19], [-2.87, 9.46, 43.14], [-5.18, 6.2, 43.07], [-5.16, 8.62, 43.03], [-1.62, 6.21, 41.23], [-6.36, 9.3, 41.22], [0.69, 2.11, 41.23], [-3.96, 5.24, 41.18], [-5.12, 8.5, 39.35], [-7.39, 5.37, 39.3], [-5.21, 6.04, 39.31], [-2.78, 9.47, 39.3], [-4.0, 5.35, 37.51], [-6.34, 9.46, 37.46], [-1.72, 6.2, 37.39], [0.61, 2.09, 37.35], [-5.09, 6.21, 35.55], [-2.9, 9.3, 35.54], [-5.08, 8.64, 35.55], [-2.81, 11.77, 35.5], [0.68, 1.97, 33.72], [-3.93, 5.37, 33.62], [-1.75, 6.05, 33.64], [-6.13, 9.43, 33.54], [-7.52, 5.34, 31.78], [-3.0, 9.45, 31.77], [-5.19, 6.11, 31.68], [-5.21, 8.51, 31.53], [-1.67, 6.24, 30.1], [-6.62, 9.25, 29.87], [0.37, 2.23, 30.17], [-3.87, 5.19, 29.84], [1.71, 8.45, 50.87], [-0.49, 5.41, 50.74], [1.41, 6.39, 50.07], [-1.02, 3.15, 50.03], [2.97, 5.25, 48.93], [-3.94, 2.81, 48.87], [-8.63, 6.16, 48.78], [-1.68, 8.6, 48.7], [1.88, 6.2, 47.01], [-0.57, 2.76, 46.92], [-2.75, 2.1, 46.88], [-0.5, 5.23, 46.85], [-1.65, 8.5, 45.03], [3.0, 5.37, 44.98], [-4.06, 12.57, 44.99], [-3.94, 2.94, 44.98], [-0.54, 5.35, 43.19], [-0.57, 2.93, 43.14], [1.74, 6.2, 43.07], [-2.85, 2.09, 43.03], [-8.55, 6.21, 41.23], [0.56, 9.3, 41.22], [-1.62, 8.64, 41.23], [2.96, 5.24, 41.18], [1.81, 8.5, 39.35], [-0.47, 5.37, 39.3], [1.71, 6.04, 39.31], [-0.47, 2.94, 39.3], [2.92, 5.35, 37.51], [-4.03, 2.93, 37.46], [-8.64, 6.2, 37.39], [-1.7, 8.62, 37.35], [1.84, 6.21, 35.55], [-0.59, 2.78, 35.54], [-2.77, 2.11, 35.55], [-0.5, 5.24, 35.5], [-1.69, 8.52, 33.64], [3.02, 5.34, 33.63], [-4.05, 12.56, 33.63], [-3.95, 2.96, 33.64], [-0.44, 5.4, 31.93], [-0.81, 3.04, 32.08], [2.03, 6.17, 31.59], [1.67, 8.55, 31.69], [-4.64, 12.88, 30.43], [-3.81, 2.83, 29.73], [-1.53, 8.73, 29.85], [2.74, 5.04, 29.59]], "relaxed_positions_A": [[-2.31, 10.26, 7.55], [-4.62, 11.63, 6.73], [-4.61, 6.47, 9.23], [-2.3, 8.11, 9.33], [-2.31, 9.79, 11.6], [-4.62, 11.42, 11.6], [-4.62, 6.53, 13.91], [-2.31, 8.16, 13.91], [-2.31, 9.79, 16.22], [-4.62, 11.42, 16.22], [-4.62, 6.53, 18.52], [-2.31, 8.16, 18.52], [-2.31, 9.79, 20.83], [-4.62, 11.42, 20.83], [-4.62, 6.53, 23.14], [-2.31, 8.16, 23.14], [-2.47, 9.93, 25.41], [-4.7, 11.64, 25.59], [-4.3, 6.46, 27.5], [-1.89, 7.91, 27.28], [2.3, 3.73, 7.55], [0.0, 5.1, 6.73], [-4.61, 13.0, 9.23], [-6.92, 8.11, 9.33], [2.31, 3.26, 11.6], [0.0, 4.9, 11.6], [0.0, 0.0, 13.91], [-6.92, 8.16, 13.91], [-6.92, 9.79, 16.22], [0.0, 4.9, 16.22], [0.0, 0.0, 18.52], [-6.92, 8.16, 18.52], [2.31, 3.26, 20.83], [0.0, 4.9, 20.83], [0.0, 0.0, 23.14], [-6.92, 8.16, 23.14], [-6.87, 9.85, 25.38], [0.02, 4.87, 25.45], [-0.14, 0.54, 27.79], [-6.62, 8.04, 27.6], [-2.31, 3.73, 7.55], [-4.62, 5.1, 6.73], [0.01, 6.47, 9.23], [2.31, 8.11, 9.33], [-2.31, 3.26, 11.6], [-4.62, 4.9, 11.6], [0.0, 6.53, 13.91], [-2.31, 1.63, 13.91], [-2.31, 3.26, 16.22], [-4.62, 4.9, 16.22], [0.0, 6.53, 18.52], [2.31, 8.16, 18.52], [-2.31, 3.26, 20.83], [-4.62, 4.9, 20.83], [0.0, 6.53, 23.14], [-2.31, 1.63, 23.14], [-2.29, 3.26, 25.41], [-4.63, 4.8, 25.31], [0.03, 5.65, 28.25], [1.79, 8.09, 27.63], [-5.22, 8.44, 50.9], [-7.42, 5.4, 50.77], [-5.53, 6.38, 50.1], [-3.34, 9.67, 50.06], [-3.97, 5.24, 48.96], [-6.26, 9.33, 48.9], [-1.71, 6.15, 48.81], [0.62, 2.06, 48.73], [-5.05, 6.19, 47.04], [-2.89, 9.28, 46.95], [-5.07, 8.61, 46.91], [-2.82, 11.74, 46.88], [0.64, 1.97, 45.06], [-3.94, 5.36, 45.01], [-1.76, 6.03, 45.02], [-6.26, 9.46, 45.01], [-7.48, 5.34, 43.22], [-2.89, 9.45, 43.17], [-5.19, 6.19, 43.1], [-5.17, 8.61, 43.06], [-1.64, 6.2, 41.26], [-6.37, 9.29, 41.25], [0.68, 2.1, 41.26], [-3.98, 5.23, 41.21], [-5.13, 8.49, 39.38], [-7.4, 5.36, 39.33], [-5.22, 6.03, 39.34], [-2.79, 9.46, 39.33], [-4.02, 5.34, 37.53], [-6.35, 9.45, 37.49], [-1.73, 6.19, 37.42], [0.6, 2.08, 37.38], [-5.1, 6.2, 35.58], [-2.91, 9.29, 35.57], [-5.09, 8.63, 35.58], [-2.82, 11.76, 35.53], [0.66, 1.96, 33.73], [-3.95, 5.36, 33.64], [-1.76, 6.04, 33.67], [-6.16, 9.44, 33.56], [-7.52, 5.35, 31.8], [-2.98, 9.45, 31.76], [-5.2, 6.11, 31.69], [-5.19, 8.5, 31.56], [-1.66, 6.23, 30.09], [-6.6, 9.24, 29.9], [0.39, 2.23, 30.17], [-3.87, 5.2, 29.86], [1.7, 8.44, 50.9], [-0.5, 5.4, 50.77], [1.4, 6.38, 50.1], [-1.04, 3.14, 50.06], [2.95, 5.24, 48.96], [-3.95, 2.8, 48.9], [-8.64, 6.15, 48.81], [-1.69, 8.59, 48.73], [1.87, 6.19, 47.04], [-0.58, 2.75, 46.95], [-2.77, 2.09, 46.91], [-0.51, 5.22, 46.88], [-1.67, 8.49, 45.06], [2.98, 5.36, 45.01], [-4.07, 12.56, 45.02], [-3.95, 2.93, 45.01], [-0.55, 5.34, 43.22], [-0.58, 2.92, 43.17], [1.73, 6.19, 43.1], [-2.86, 2.08, 43.06], [-8.56, 6.2, 41.26], [0.55, 9.29, 41.25], [-1.63, 8.63, 41.26], [2.95, 5.23, 41.21], [1.8, 8.49, 39.38], [-0.48, 5.36, 39.33], [1.7, 6.03, 39.34], [-0.49, 2.93, 39.33], [2.91, 5.34, 37.53], [-4.04, 2.92, 37.49], [-8.65, 6.19, 37.42], [-1.71, 8.61, 37.38], [1.83, 6.2, 35.58], [-0.6, 2.77, 35.57], [-2.78, 2.1, 35.58], [-0.51, 5.23, 35.53], [-1.7, 8.52, 33.66], [3.0, 5.34, 33.64], [-4.06, 12.55, 33.66], [-3.99, 2.95, 33.67], [-0.45, 5.39, 31.95], [-0.79, 3.04, 32.06], [2.0, 6.18, 31.6], [1.66, 8.56, 31.71], [-4.63, 12.89, 30.43], [-3.82, 2.83, 29.73], [-1.53, 8.71, 29.84], [2.78, 5.04, 29.62]], "largest_force_eV_per_A": 0.062}, "notes_on_the_results": {"warnings": ["r²SCAN inverts InSb's bands, at least with spin–orbit coupling, so its shifts are those of its p and s levels at Γ, which were told apart once beforehand. Its edges are less sure for that.", "In r²SCAN's narrower gaps the two crystals' bands overlap, so charge that passes between them may make the offsets too small."]}, "run_times": ["structure search with the learned potential PET-MAD and D3 (156 atoms): 187 s on 16 vCPUs (AMD EPYC).", "r²SCAN+rVV10 potentials and edges of a bulk crystal in our DFT code, 2 runs (2 to 12 atoms): 5 to 14 s each on 16 vCPUs (AMD EPYC).", "HSE06 band edges of a bulk crystal in our DFT code, 2 runs (2 to 12 atoms): 6 to 31 s each on 16 vCPUs (AMD EPYC).", "r²SCAN+rVV10 relaxation of a slab in our DFT code, 3 runs (60 to 156 atoms): 143 to 748 s each on 16 vCPUs (Intel Xeon).", "r²SCAN+rVV10 single point of a slab in our DFT code, 3 runs (60 to 156 atoms): 85 to 277 s each on 16 vCPUs (AMD EPYC, Intel Xeon)."]}